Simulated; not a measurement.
{"material": "F-43m SiC(110) on Fm-3m BaS(100)", "family": "junctions of semiconductors and insulators", "design": {"substrate": "BaS", "film": "SiC", "fit": 1}, "method": "One abrupt interface between two stoichiometric slabs in vacuum, at 0 K, with the film strained to the substrate. Indices are on the axes of each space group's standard setting. Each crystal was relaxed beforehand in r²SCAN+rVV10 in VASP. The learned potential PET-MAD ranked its faces and endings, and with D3 chose the arrangement, and but for magnetic metals and some other magnets set the film's thinning and inner displacements and each slab's far face, which DFT holds as they are. r²SCAN+rVV10 in our DFT code (PAW, 480 eV, dipole correction) relaxed up to 6 Å on each side of the interface, and the same atoms of each slab alone, for up to three pairs of endings. The values are those of the pair with the highest work of separation less the cost of its two cuts, which is the potential's less what the bare slabs gain in DFT. Band edges are those of the unstrained bulk crystals in HSE06, plus any spin–orbit shift from r²SCAN in VASP, lined up by the atoms' potentials in each slab's middle, and followed to the interface along any field there.", "check_against_measurements": {"summary": "The valence offsets were compared with published measurements on 103 pairs, whatever face was measured, and the conduction offsets on 40, many of them derived from measured gaps. They were 0.91 and 0.93 eV off (root mean square). Half of the valence offsets were within 0.38 eV, but 19 missed by over 1 eV, and the worst by 3.9 eV. Sorted afterwards, those with a face that is said to be made neutral by a partly filled plane, or with a warning of a field, did no better than predicting no change, and those with a gap of over 6 eV were about 1.2 eV off. The work and the dipole are unchecked. About a fifth of the library was added after this comparison: most of its magnets, ordered alloys and semimetals, every crystal of over 24 atoms, and those with Pr, Nd or a noble gas.", "properties": {"valence offset": {"bar": "missed, with a mean error in a change of 0.92 eV, against a bar of 0.35 and 1.76 for predicting no change", "least_change_taken_as_resolved": "0.95 eV"}, "conduction offset": {"bar": "missed, with a mean error in a change of 0.70 eV, against a bar of 0.35 and 1.42 for predicting no change", "least_change_taken_as_resolved": "0.95 eV"}}}, "known_limit": "Our DFT code often warns that a k-mesh, which is shifted off Γ, lacks the crystal's symmetry. For 107 bulk crystals with that warning, the HSE06 gaps were within 0.1 eV of VASP's. Its effect on the slabs is untested.", "warnings": ["Nothing tests how far the two crystals would react in time, or whether this interface could be grown. Other faces, endings or oxygen contents can give very different values."], "caution": "Some of these results are doubtful; see the notes after them.", "substrate": {"formula": "BaS", "space_group": "Fm-3m", "lattice_lengths_A": [6.388, 6.388, 6.388], "face": "(100)", "cells_in_the_ending": 1, "outer_planes_before_relaxing": "BaS, BaS at 3.2 Å", "on_the_relaxed_bare_face": "each element's outermost atom lies at a depth of 0.0 Å for Ba and 0.0 Å for S", "hse06_gap_eV": 3.07, "r2scan_rvv10_gap_without_spin_orbit_coupling_eV": 2.5, "spin_orbit_coupling_included": true, "bare_ionisation_energy_eV": 4.95, "bare_electron_affinity_eV": 1.88}, "film": {"formula": "SiC", "space_group": "F-43m", "lattice_lengths_A": [4.35, 4.35, 4.35], "face": "(110)", "cells_in_the_ending": 1, "outer_planes_before_relaxing": "SiC, SiC at 1.5 Å", "on_the_relaxed_bare_face": "each element's outermost atom lies at a depth of 0.0 Å for C and 0.2 Å for Si", "note": "The lattice lengths are the unstrained crystal's, and the bare levels the strained film's.", "hse06_gap_eV": 2.22, "r2scan_rvv10_gap_without_spin_orbit_coupling_eV": 1.68, "spin_orbit_coupling_included": false, "bare_ionisation_energy_eV": 6.78, "bare_electron_affinity_eV": 4.56}, "fit": "3 cells of SiC(110) on 2 of BaS(100), with [001] along [011], in 40.8 Å² and 96 atoms; the film is strained by +3.8% and −2.1% in the plane and −0.8% along its normal", "values": {"valence_offset_eV": 0.96, "conduction_offset_eV": 0.12, "work_of_separation_J_per_m2": 1.3, "shortest_distance_across_A": 2.43, "interface_dipole_eV": 2.79, "alignment": "between types I and II, as the two conduction edges are nearly level"}, "standard_errors": {}, "definitions": {"valence_offset_eV": "The film's valence edge less the substrate's.", "conduction_offset_eV": "The film's conduction edge less the substrate's.", "work_of_separation_J_per_m2": "The energy to part the interface into two relaxed slabs, with the film still strained.", "shortest_distance_across_A": "The shortest distance between an atom of the substrate and one of the film.", "interface_dipole_eV": "How far joining raises the film's levels against the substrate's, from where a common vacuum level puts them."}, "search": ["the learned potential PET-MAD, with D3's dispersion, relaxed 32 placings, and has a work of separation of 1.31 J/m² for this one", "BaS ends, before relaxing and in one cell of its face, in BaS, BaS at 3.2 Å", "SiC ends, before relaxing and in one cell of its face, in SiC, SiC at 1.5 Å"], "other_endings": [], "bonding": "shortest distance across 2.43 Å (Si–S, the film's atom first); contacts within 1.17 times their covalent radii and 0.7 Å of both atoms' shortest: Si–S 4.9 per nm² at 2.43 Å, C–Ba 7.4 per nm² at 2.67–2.85 Å, Si–Ba 2.5 per nm² at 3.16 Å", "structure": {"cell_A": [[4.517, 0.0, 0.0], [0.0, 9.034, 0.0], [0.0, 0.0, 50.4]], "symbols": "Ba S Ba S Ba S Ba S Ba S Ba S Ba S Ba S Ba S Ba S Ba S Ba S Si C Si C Si C Si C Si C Si C Si C Si C Si C Si C Si C Si C Si C Si C Si C Si C Si C Si C Si C Si C Si C Si C Si C Si C Si C Si C Si C Si C Si C Si C Si C Si C Si C Si C Si C Si C", "substrate_atoms": 24, "positions_from_the_learned_potential_A": [[2.26, 2.26, 7.67], [0.0, 0.0, 7.68], [0.0, 0.0, 10.81], [2.26, 2.26, 10.8], [2.26, 2.26, 14.02], [0.0, 0.0, 14.02], [0.0, 0.0, 17.22], [2.26, 2.26, 17.22], [2.26, 2.24, 20.4], [0.0, 9.03, 20.49], [4.39, 9.02, 23.77], [2.32, 2.44, 23.79], [2.26, 6.78, 7.67], [0.0, 4.52, 7.68], [0.0, 4.52, 10.81], [2.26, 6.78, 10.8], [2.26, 6.78, 14.02], [-0.0, 4.52, 14.02], [-0.0, 4.52, 17.22], [2.26, 6.78, 17.22], [2.26, 6.78, 20.4], [0.01, 4.52, 20.3], [4.51, 4.51, 23.4], [2.33, 6.58, 23.79], [3.8, 4.51, 42.49], [2.94, 3.0, 42.73], [1.77, 3.0, 41.29], [0.66, 4.51, 41.26], [4.02, 4.51, 39.69], [2.89, 3.0, 39.72], [1.77, 3.01, 38.19], [0.64, 4.51, 38.19], [4.02, 4.51, 36.67], [2.89, 3.01, 36.67], [1.77, 3.01, 35.14], [0.63, 4.51, 35.14], [4.02, 4.51, 33.62], [2.89, 3.01, 33.62], [1.77, 3.01, 32.09], [0.63, 4.51, 32.09], [4.03, 4.51, 30.55], [2.89, 3.01, 30.55], [1.77, 3.02, 29.01], [0.62, 4.51, 29.01], [4.05, 4.51, 27.42], [2.91, 3.0, 27.44], [1.65, 2.95, 26.0], [0.72, 4.51, 26.0], [3.8, 7.52, 42.49], [2.94, 6.01, 42.73], [1.77, 6.01, 41.29], [0.66, 7.52, 41.26], [4.02, 7.52, 39.69], [2.89, 6.02, 39.72], [1.77, 6.02, 38.19], [0.64, 7.52, 38.19], [4.02, 7.52, 36.67], [2.89, 6.02, 36.67], [1.77, 6.02, 35.14], [0.63, 7.52, 35.14], [4.02, 7.52, 33.62], [2.89, 6.02, 33.62], [1.77, 6.02, 32.09], [0.63, 7.52, 32.09], [4.02, 7.51, 30.58], [2.89, 6.01, 30.55], [1.77, 6.0, 29.01], [0.63, 7.51, 29.07], [4.01, 7.5, 27.54], [2.91, 6.01, 27.44], [1.65, 6.07, 26.0], [0.63, 7.55, 26.1], [3.8, 1.5, 42.49], [2.94, 9.03, 42.73], [1.77, 9.03, 41.29], [0.66, 1.5, 41.26], [4.02, 1.5, 39.69], [2.89, 9.03, 39.72], [1.77, 9.03, 38.19], [0.64, 1.5, 38.19], [4.02, 1.5, 36.67], [2.89, 9.03, 36.67], [1.77, 9.03, 35.14], [0.63, 1.5, 35.14], [4.02, 1.5, 33.62], [2.89, 9.03, 33.62], [1.77, 9.03, 32.09], [0.63, 1.5, 32.09], [4.02, 1.51, 30.58], [2.9, 9.03, 30.6], [1.75, 9.03, 29.13], [0.63, 1.51, 29.07], [4.01, 1.51, 27.54], [2.93, 9.03, 27.6], [1.52, 9.03, 26.46], [0.63, 1.46, 26.09]], "relaxed_positions_A": [[2.26, 2.26, 7.67], [0.0, 0.0, 7.68], [0.0, 0.0, 10.81], [2.26, 2.26, 10.8], [2.26, 2.26, 14.02], [0.0, 0.0, 14.02], [0.0, 0.0, 17.22], [2.26, 2.26, 17.22], [2.25, 2.25, 20.43], [0.01, 9.03, 20.45], [4.39, 9.03, 23.76], [2.29, 2.41, 23.73], [2.26, 6.78, 7.67], [0.0, 4.52, 7.68], [0.0, 4.52, 10.81], [2.26, 6.78, 10.8], [2.26, 6.78, 14.02], [0.0, 4.52, 14.02], [0.0, 4.52, 17.22], [2.26, 6.78, 17.22], [2.25, 6.78, 20.43], [0.02, 4.51, 20.29], [4.47, 4.51, 23.44], [2.29, 6.62, 23.73], [3.8, 4.51, 42.5], [2.93, 3.0, 42.74], [1.77, 3.0, 41.31], [0.66, 4.51, 41.27], [4.02, 4.51, 39.71], [2.89, 3.0, 39.73], [1.77, 3.0, 38.21], [0.64, 4.51, 38.2], [4.02, 4.51, 36.68], [2.89, 3.0, 36.68], [1.77, 3.0, 35.16], [0.63, 4.51, 35.16], [4.02, 4.51, 33.63], [2.89, 3.0, 33.63], [1.77, 3.0, 32.11], [0.63, 4.51, 32.11], [4.03, 4.51, 30.56], [2.89, 3.01, 30.56], [1.77, 3.02, 29.02], [0.62, 4.51, 29.02], [4.05, 4.51, 27.43], [2.91, 3.0, 27.45], [1.65, 2.95, 26.01], [0.73, 4.51, 26.0], [3.8, 7.52, 42.5], [2.93, 6.01, 42.74], [1.77, 6.01, 41.31], [0.66, 7.52, 41.27], [4.02, 7.52, 39.71], [2.89, 6.01, 39.73], [1.77, 6.02, 38.21], [0.64, 7.52, 38.2], [4.02, 7.52, 36.68], [2.89, 6.02, 36.68], [1.77, 6.02, 35.16], [0.63, 7.52, 35.16], [4.02, 7.52, 33.63], [2.89, 6.02, 33.63], [1.77, 6.02, 32.11], [0.63, 7.52, 32.11], [4.03, 7.51, 30.59], [2.89, 6.01, 30.56], [1.77, 6.0, 29.02], [0.63, 7.51, 29.08], [4.02, 7.51, 27.53], [2.91, 6.02, 27.45], [1.65, 6.07, 26.01], [0.63, 7.56, 26.09], [3.8, 1.5, 42.5], [2.93, 9.02, 42.74], [1.77, 9.02, 41.31], [0.66, 1.5, 41.27], [4.02, 1.5, 39.71], [2.89, 9.03, 39.73], [1.77, 9.03, 38.21], [0.64, 1.5, 38.2], [4.02, 1.5, 36.68], [2.89, 9.03, 36.68], [1.77, 9.03, 35.16], [0.63, 1.5, 35.16], [4.02, 1.5, 33.63], [2.89, 9.03, 33.63], [1.77, 9.03, 32.11], [0.63, 1.5, 32.11], [4.03, 1.51, 30.59], [2.9, 9.03, 30.6], [1.74, 9.03, 29.13], [0.63, 1.51, 29.08], [4.02, 1.51, 27.53], [2.93, 9.03, 27.59], [1.53, 9.03, 26.45], [0.63, 1.46, 26.09]], "largest_force_eV_per_A": 0.043}, "notes_on_the_results": {"warnings": ["Alone, the slab of SiC has states deep in its gap, as a face that isn't fully reconstructed does. Its bare levels, the dipole and the work may therefore be far from a real surface's, and so may the line-up where the crystals hardly bond."]}, "run_times": ["structure search with the learned potential PET-MAD and D3 (96 atoms): 231 s on 16 vCPUs (AMD EPYC).", "r²SCAN+rVV10 potentials and edges of a bulk crystal in our DFT code, 2 runs (2 atoms): 5 to 6 s each on 16 vCPUs (AMD EPYC, Intel Xeon).", "HSE06 band edges of a bulk crystal in our DFT code, 2 runs (2 atoms): 8 s each on 16 vCPUs (AMD EPYC, Intel Xeon).", "r²SCAN+rVV10 relaxation of a slab in our DFT code, 3 runs (24 to 96 atoms): 22 to 187 s each on 16 vCPUs (AMD EPYC, Intel Xeon).", "r²SCAN+rVV10 single point of a slab in our DFT code, 3 runs (24 to 96 atoms): 18 to 106 s each on 16 vCPUs (AMD EPYC)."]}